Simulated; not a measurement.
{"formula": "Rh7Pt5", "space_group": "C2/m", "property": "electric field gradients and quadrupole couplings", "method": {"name": "r²SCAN", "program": "our DFT code", "known_error": "In our tests on 74 crystals, 83 quadrupole couplings of various elements lay typically 10% from the measured ones, and within 25% four times in five, though small ones can be far off."}, "notes": ["The gradients are for atoms at rest. Vzz is the tensor's principal value of largest size. A site's number counts its element's sites in the structure's order. The gradients are calculated with harder PAW data than usual, which can change the gradients at elements other than Pt by about a tenth.", "Spin–orbit coupling is left out, which can move the gradients at and beside Pt. In our tests it moved some heavy elements' by next to nothing, and Bi's in Bi₂Se₃ by over half."], "caution": "Some of these results are doubtful; see the notes after them.", "values": {"sites": {"Rh1": {"Vzz_1e21_V_per_m2": 0.5, "asymmetry": 0.85}, "Rh2": {"Vzz_1e21_V_per_m2": 0.42, "asymmetry": 0.72}, "Rh3": {"Vzz_1e21_V_per_m2": -0.46, "asymmetry": 0.71}, "Rh4": {"Vzz_1e21_V_per_m2": null}}}, "structure": {"cell": {"a": 11.591, "b": 3.853, "c": 8.632, "beta": 116.58}, "sites": [["Rh", "2a", 0, 0, 0], ["Rh", "4i", 0.0832, 0, 0.7465], ["Rh", "4i", 0.1683, 0, 0.5005], ["Rh", "4i", 0.2516, 0, 0.2532], ["Pt", "2d", 0, 0.5, 0.5], ["Pt", "4i", 0.3336, 0, 1.0001], ["Pt", "4i", 0.415, 0, 0.7478]], "relaxed_in": "r²SCAN", "starting_structure": "a guess, made by putting other elements into another crystal's structure, and relaxing or resizing it with learned potentials"}, "ground_state": {"method": "r²SCAN", "program": "our DFT code", "energy_above_hull_meV_per_atom": 3, "magnetic_order": "none"}, "notes_on_the_results": {"notes": ["In 10²¹ V/m², Vzz comes out as −0.23 (asymmetry 0.29) at Rh4. That isn't given as a value, since it changes much with the k-points.", "At Pt1, a coarser mesh of k-points changes the gradient by 7%.", "At Pt2, a coarser mesh of k-points changes the gradient by 17%.", "At Pt3, a coarser mesh of k-points changes the gradient by 9%.", "By Löwdin's projections, Pt1's d orbitals hold 8.84 electrons, and dxy + dx²−y² − (dxz + dyz)/2 − dz² is −0.01, with z along the axis of Vzz; Pt2's d orbitals hold 8.87 electrons, and dxy + dx²−y² − (dxz + dyz)/2 − dz² is +0.01, with z along the axis of Vzz; Pt3's d orbitals hold 8.85 electrons, and dxy + dx²−y² − (dxz + dyz)/2 − dz² is 0.00, with z along the axis of Vzz. These counts move charge from anions to cations, so they compare only between sites with like neighbours, and to about 0.03 electron. A positive imbalance makes Vzz more positive, but uneven p orbitals, which aren't counted, often outweigh it.", "The gradient at Pt1, Pt2 and Pt3 is what is left of large parts that cancel. In our repeats of gradients over 0.3 × 10²¹ V/m² that passed our other checks, our DFT code's and VASP's sizes differed by over a quarter at 3 of 36 sites of Pd and 12 of 55 of Pt.", "At Rh1, Rh2 and Rh3, a coarser mesh of k-points may change the gradient by up to a quarter, or by 0.04 × 10²¹ V/m² where it is small.", "Where the asymmetry is near 1, Vzz's sign and axis say little.", "The remaining notes are on the crystal's structure and ground state.", "Learned potentials relaxed some other structures of this formula and put them higher, and DFT didn't calculate them, so one may still be lower."]}, "run_times": {"this_property": ["Our DFT code, r²SCAN single point with electric field gradients, 2 runs (12 atoms, 800 eV cutoff): 44 s (525 k-points) and 93 s (1,152 k-points) on 16 vCPUs (AMD EPYC).", "Our DFT code, r²SCAN single point (12 atoms, 525 k-points): 34 s on 16 vCPUs (AMD EPYC).", "Together these used 46 vCPU-minutes."]}}